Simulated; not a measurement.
{"reaction": "Ir(acac)(CO)2 + GeH4 → IrH(GeH3)(acac)(CO)2", "what": "Oxidative addition in the gas: the metal inserts into the Ge–H bond of GeH4.", "abbreviations": {"acac": "acetylacetonate, C5H7O2"}, "about": "One reaction of two uncharged molecules in the gas. The first is a precursor for atomic layer or chemical vapour deposition, a fragment of one or the product of its earlier exchanges, and the other a co-reactant, etchant, by-product or radical that it may meet. Such reactions run where doses overlap, and are only analogues of those on a surface. The reaction was listed by rule, so the same pair may react faster in another way, and its molecules may never have been made. Each is taken as a monomer, though some, such as BH3 and many of Al's, dimerise. Formulas show which atoms are joined, and no multiple bonds.", "method": {"program": "PySCF 2.15.1, in Gaussian basis sets with density fitting. Elements beyond Kr have scalar-relativistic core potentials, and lighter ones no relativity.", "search": "The learned potential OrbMol-v2 searched each molecule's shapes, conformers and spins. It sought the path from random guesses with the bonds half made, and by drawing the free molecules together, and followed each saddle down on both sides. Isomers of one complex are taken to interconvert freely.", "structures": "The lowest few forms of each molecule and the lowest path's saddles were relaxed in ωB97X-D3(BJ), in def2-TZVP with def2-SVP on C and H. So were that path's intermediates, and the reactants' complex and the deepest one where the potential binds them by over 34 kJ/mol, in one whole spin. That functional also gave the harmonic vibrations (by finite differences), the dipoles, the Mayer bond orders and the Hirshfeld charges, whose free atoms are spherical, spin-restricted Hartree–Fock ones.", "energies": "Single points on those structures in def2-TZVPD, with no counterpoise correction. ωB97M-V is the main method, and each molecule has the spin that is lowest in it. Open shells are unrestricted, and so is a singlet saddle, pair's complex or molecule with a partly filled d shell, where ωB97X-D3(BJ) finds that lower. Those states were tested for stability only in that functional, from which the others start. The d⁰ molecules of Cr, Ru and Os were tested too, unless a doubt says otherwise, but are taken as open shells only where all four functionals prefer that by 8 kJ/mol or more, since exact exchange favours it. Other singlet molecules are restricted and untested. r²SCAN has no exact exchange, and usually puts barriers too low. Spin–orbit coupling is left out, but for the levels of free O, OH and halogen atoms, which are from separate first-order PBE0 runs in our DFT code.", "thermal_terms": "Ideal gases at 1 bar, of rigid rotors with unscaled harmonic vibrations, each in one conformer. The entropy of modes under about 100 cm⁻¹ is damped by Grimme's formula. All the methods share these terms.", "rates": "Transition-state theory from the free reactants over each saddle, with Eckart's tunnelling. That is in series with their meeting, as hard spheres 5 Å across, and with the products' parting, by detailed balance with such a meeting (or for a single product, with its falling apart at kT/h). They're forward rates, in the limit of high pressure, with any complex in a steady state. An error of 10 kJ/mol changes one eightfold at 300 °C. The shared entropies' error can be tenfold too, and isn't in the spread."}, "known_errors": ["Against measurements on small molecules, ωB97M-V missed three of our five marks. Its reaction enthalpies are off by 7 kJ/mol on average (8%) in 27 cases with no transition metal, which passed, and by 20 (24%) in 14 with one, which missed. Its 16 rates of abstraction are off threefold on average, which passed. Its 12 other rates are off twentyfold, and their changes between like cases by 106%, which missed. The worst are its only two of transition metals: Ti(NMe2)4 with NH3 is ten million times too slow, for no known reason, and Fe(CO)4 with H2, which changes spin, 20,000 times too fast. Its 20 activation energies are off by 7 kJ/mol (42%), which missed. In that order CCSD(T), which lacks that Ti case, is off by 6%, 16%, elevenfold, eightfold and 21%. Four more cases have no calculated rate. Nearly all the rates are of silanes and germanes, and none is of Mo, W, Ru, Rh or Ir, nor of an exchange between centres, a silylation, an addition to an oxo or a transfer of O.", "In 47 random cases with a rate, most of them small, a separate search from other random starts gave one over ten times higher in 1 (2%), by 300,000 times, and over ten times lower in 2.", "DFT refines only the potential's lowest saddle for a stage, unless that fails. "], "molecules": {"Ir(acac)(CO)2": {"spin": "singlet", "charges_e": ["Ir +0.09"], "dipole_D": 4.24, "symmetry_number": 2}, "GeH4": {"spin": "singlet", "reacting_bonds": ["Ge–H 1.53 Å, order 0.96"], "charges_e": ["Ge +0.24"], "dipole_D": 0.0, "symmetry_number": 12}, "IrH(GeH3)(acac)(CO)2": {"spin": "singlet", "reacting_bonds": ["Ir–Ge 2.46 Å, order 0.79", "Ir–H 1.58 Å, order 0.86"], "charges_e": ["Ir +0.13"], "dipole_D": 3.2, "symmetry_number": 1}}, "the_parted_bond_in_the_product": "Ge–H 2.79 Å, order 0.05", "reaction_enthalpy_at_298_K_kJ_mol": {"ωB97M-V": -39.7, "PW6B95-D3(BJ)": -21.4, "PBE0-D3(BJ)": -31.2, "r²SCAN-D4": -30.6, "range": "18.3 kJ/mol, 60% of their mean size", "signs": "agree"}, "of_which_zero_point_kJ_mol": 5.7, "reaction_entropy_at_298_K_J_mol_K": -133.3, "ωB97M-V_reaction_free_energy_at_1_bar_kJ_mol": {"100 °C": 10.8, "200 °C": 25.0, "300 °C": 39.1, "400 °C": 53.1}, "paths": [{"whole_spin": "singlet", "tries": 160, "path": "The lowest found. A lower one may exist.", "stages": [{"saddle_between": "the reactants' complex and the product, by descents on the potential, whose saddle is like this one", "imaginary_mode_cm-1": "177i", "enthalpy_over_the_free_reactants_at_298_K_kJ_mol": {"ωB97M-V": 64.3, "PW6B95-D3(BJ)": 72.4, "PBE0-D3(BJ)": 63.4, "r²SCAN-D4": 63.7, "range": "9.0 kJ/mol, 14% of their mean size", "signs": "agree"}, "of_which_zero_point_kJ_mol": 1.8, "entropy_at_298_K_J_mol_K": -142.3, "parting": ["Ge–H 1.71 Å, order 0.64"], "forming": ["Ir–Ge 2.74 Å, order 0.31", "Ir–H 1.73 Å, order 0.35"], "charge_on_the_first_reactants_atoms_e": -0.02, "structure_Å": "Ir 0.00 0.00 0.00; C 0.08 -3.94 1.83; H -0.06 -4.49 0.89; H 1.15 -3.97 2.08; H -0.49 -4.43 2.63; C -0.33 -2.50 1.63; O 0.31 -1.92 0.69; C -1.33 -1.95 2.45; H -1.77 -2.62 3.18; C -1.79 -0.62 2.43; C -2.86 -0.20 3.41; H -2.48 0.62 4.03; H -3.73 0.18 2.85; H -3.18 -1.03 4.06; O -1.39 0.30 1.66; C -0.03 -0.69 -1.74; O 0.00 -1.13 -2.80; C -0.33 1.71 -0.63; O -0.56 2.77 -0.99; Ge 1.52 0.84 2.12; H 1.62 0.37 0.49; H 0.81 2.16 2.41; H 1.10 -0.26 3.10; H 3.04 1.07 2.27"}]}], "rates": {"°C": [100, 200, 300, 400], "log10_rate_constant_cm3_per_molecule_and_s": {"ωB97M-V": [-22.9, -20.9, -19.6, -18.6], "PW6B95-D3(BJ)": [-24.1, -21.8, -20.3, -19.2], "PBE0-D3(BJ)": [-22.8, -20.8, -19.5, -18.5], "r²SCAN-D4": [-22.8, -20.8, -19.5, -18.6], "range": [1.3, 1.0, 0.8, 0.7]}, "ωB97M-V_log10_chance_per_collision": [-13.4, -11.4, -10.1, -9.2], "ωB97M-V_limited_at_300_°C_by": "a saddle", "ωB97M-V_tunnelling_factor_at_the_highest_saddle": [1.0, 1.0, 1.0, 1.0]}, "doubts": ["A single product has to lose its energy in collisions, so at a reactor's low pressure the rate can be far lower, or the product may fall apart in another way."], "run_times": ["search over shapes, conformers and spins, with the learned potential OrbMol-v2, 3 runs (5 to 24 atoms): 10 to 169 s each on 4 vCPUs (AMD EPYC, Intel Xeon).", "ωB97X-D3(BJ) relaxations and vibrations, and single points in four functionals, in PySCF, 2 runs (19 to 24 atoms): 1,615 to 5,535 s each on 16 vCPUs (AMD EPYC).", "ωB97X-D3(BJ) relaxations and vibrations, and single points in four functionals, in PySCF (5 atoms): 24 s on 4 vCPUs (AMD EPYC).", "search for a reaction's path, with the learned potential OrbMol-v2, 2 runs (24 atoms): 1,216 to 1,378 s each on 16 vCPUs (AMD EPYC).", "ωB97X-D3(BJ) saddle search and vibrations, and single points in four functionals, in PySCF (24 atoms): 3,566 s on 16 vCPUs (AMD EPYC)."]}